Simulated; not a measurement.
{"formula": "SrCu4Bi", "space_group": "F-43m", "property": "Bader charges", "method": {"name": "r²SCAN, with Bader's analysis of the density", "program": "our DFT code", "known_error": "In our tests on over 100 crystals, our DFT code's and VASP's mean charges of an element differed by 0.01 e in the median, and by about 0.3 e at most, in perchlorates, where our DFT code's match a calculation with all the electrons."}, "notes": ["A Bader charge is not an oxidation state: in a salt it's usually smaller, and in an alloy it also counts how the atoms share the space.", "Our own script averages the atoms' charges, and gives any maximum of the density on a bond between two like atoms of a non-metal or metalloid to those atoms.", "Electrons between the atoms, as in an electride, count as an atom's unless the density has a maximum there.", "The values leave out spin–orbit coupling."], "structure": {"cell": {"a": 7.522}, "sites": [["Sr", "4a", 0, 0, 0], ["Cu", "16e", 0.6254, 0.6254, 0.6254], ["Bi", "4c", 0.25, 0.25, 0.25]], "relaxed_in": "r²SCAN", "starting_structure": "a guess, made by putting other elements into a structure that a learned potential had relaxed, and scaling its cell"}, "values": {"mean_charges_e": {"Sr": 1.28, "Cu": -0.24, "Bi": -0.33}, "mean_basin_volumes_Å3": {"Sr": 16.5, "Cu": 15.7, "Bi": 27.2}}, "ground_state": {"method": "r²SCAN", "program": "our DFT code", "energy_above_hull_meV_per_atom": 323, "magnetic_order": "none"}, "run_times": {"this_property": ["Our DFT code, r²SCAN single point with Bader charges (6 atoms, 1,024 k-points): 11 s on 4 vCPUs (AMD EPYC)."]}}